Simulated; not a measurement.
{"fragment": "RuO3", "formula": "RuO3", "face": "CsCl-type RuSi(110)", "about": "Part of a network of reactions for the thermal atomic layer deposition of RuSi on itself. The slab was cut from the crystal at rev-vdW-DF2's lattice (a = 2.931 Å), and is 6.3 Å thick, with its lowest 50% of atoms held and Ru and Si outermost. In rev-vdW-DF2 it had the lowest surface energy of 8 endings of 5 low-index faces that aren't polar, each in its smallest cell, at chemical potentials midway between those of the film's equilibria with its two neighbouring solids. In rev-vdW-DF2's tests of this slab with Cl, CO and an adatom, a finer k-mesh than the energies' moved an energy of adsorption by up to 0.03 eV (1.5%), a wider cell (where the site was the same) by 0.02 eV (1.1%), and more held layers by 0.04 eV (2.2%), where the percentages are of those energies' mean size. The film is taken to be this form of the crystal, though it may grow in another, or be amorphous.", "method": "Plane-wave PAW DFT. rev-vdW-DF2 made the structures and vibrations, from starts that learned potentials proposed, and r²SCAN+rVV10, optB88-vdW and RPBE are single points on those structures. optB88-vdW is close kin to rev-vdW-DF2, so their agreement shows little, and RPBE has no dispersion, so it binds large fragments too weakly. A star marks what is adsorbed. Each fragment is alone in its cell on a clean face, where a film that grows is crowded and rough. Energies are electronic, with no zero-point energy unless they say so.", "no_result": "In DFT it left the surface, or took the place of one of its atoms.", "run_times": ["a search for a fragment's poses with the learned potential PET-MAD (68 atoms): 393 s on 16 vCPUs (AMD EPYC).", "relaxations with a learned potential, and not DFT (68 atoms): 21 s on one shared H100.", "rev-vdW-DF2 relaxation of a slab, 4 runs (64 to 68 atoms): 22 to 164 s each on 16 vCPUs (AMD EPYC).", "rev-vdW-DF2 single point on a slab, with a search for lower electronic states, 2 runs (64 atoms): 13 to 132 s each on 16 vCPUs (AMD EPYC).", "r²SCAN+rVV10 single point on a slab, with a search for lower electronic states (64 atoms): 57 s on 16 vCPUs (AMD EPYC).", "optB88-vdW single point on a slab, with a search for lower electronic states (64 atoms): 25 s on 16 vCPUs (AMD EPYC).", "RPBE single point on a slab, with a search for lower electronic states (64 atoms): 15 s on 16 vCPUs (AMD EPYC)."]}